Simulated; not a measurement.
{"material": "Fm-3m ZrN(100) on Cc Cu₂SiSe₃(010)", "family": "metals on semiconductors and insulators", "design": {"substrate": "Cu2SiSe3", "film": "ZrN", "fit": 1}, "method": "One abrupt interface between two stoichiometric slabs in vacuum, at 0 K, with the film strained to the substrate. Indices are on the axes of each space group's standard setting. Each crystal was relaxed beforehand in r²SCAN+rVV10 in VASP. The learned potential PET-MAD ranked its faces and endings, and with D3 chose the arrangement, and but for magnetic metals and some other magnets set the film's thinning and inner displacements and each slab's far face, which DFT holds as they are. r²SCAN+rVV10 in our DFT code (PAW, 480 eV, dipole correction) relaxed up to 6 Å on each side of the interface, and the same atoms of each slab alone, for up to three pairs of endings. The values are those of the pair with the highest work of separation less the cost of its two cuts, which is the potential's less what the bare slabs gain in DFT. Band edges are those of the unstrained bulk crystals in HSE06, plus any spin–orbit shift from r²SCAN in VASP, lined up by the atoms' potentials in each slab's middle, and followed to the interface along any field there.", "check_against_measurements": {"summary": "The barriers were compared with published measurements on 249 pairs, whatever face was measured and with a pair's two barriers related by its measured gap, and were 0.45 eV off for electrons and 0.53 for holes (root mean square), with the largest misses on wide gaps. Their differences between two substrates under one metal beat predicting none, though for electrons only narrowly without the gaps of over 5 eV, but those between two metals on one substrate didn't: they were 0.44 eV off against 0.38, though 70% of those measured at 0.2 eV or more had the right sign. The works were compared with those of 62 pairs, mostly from liquid drops on ceramics or glass and then raised by 28% (the median by which the solid metals' calculated surface energies exceed their liquids' measured surface tensions), and were 0.76 J/m² too high on average, most of all on nitrides, SiC and diamond, and their differences were worse than predicting none (1.04 against 0.54 J/m²). The dipole is unchecked. Where two metals' barriers were calculated to differ by 0.65 eV or more, the measured difference was typically a third of that, so a ranking of metals is the calculation's, and may not hold in real contacts. The 25 electron barriers that were calculated at 0.6 eV or less, with 1.5 eV or more for holes, were 0.5 eV too low on average. About a fifth of the library was added after this comparison: most of its magnets, ordered alloys and semimetals, every crystal of over 24 atoms, and those with Pr, Nd or a noble gas. Eleven electron barriers with those metals, seven of them Cr's, were then 0.77 eV off, or 0.43 without Cr on BN, which was 2.2 eV too low. Three more were stopped unfinished.", "properties": {"electron barrier": {"bar": "missed, with an error in a change of substrate of 0.63 eV, against a bar of 0.40 and 1.31 for predicting no change", "least_change_taken_as_resolved": "0.65 eV"}, "hole barrier": {"bar": "missed, with an error in a change of substrate of 0.80 eV, against a bar of 0.40 and 1.71 for predicting no change", "least_change_taken_as_resolved": "0.8 eV"}}, "failed": {"a barrier's change between two metals on one substrate": "an error of 0.44 eV, against a bar of 0.40 and 0.38 for predicting no change", "work of separation": "an error in a change of 1.04 J/m², against a bar of 0.45 and 0.54 for predicting no change"}}, "known_limit": "Against measurements of liquid metals on crystals with a gap, this method's works of separation did worse than predicting no change. They are those of ideal, clean faces, and can be many times the measured ones, above all on diamond, SiC and nitrides. Our DFT code often warns that a k-mesh, which is shifted off Γ, lacks the crystal's symmetry. For 107 bulk crystals with that warning, the HSE06 gaps were within 0.1 eV of VASP's. Its effect on the slabs is untested.", "warnings": ["Nothing tests how far the two crystals would react in time, or whether this interface could be grown. Other faces, endings or oxygen contents can give very different values."], "substrate": {"formula": "Cu2SiSe3", "space_group": "Cc", "lattice_lengths_A": [6.653, 11.686, 6.659], "face": "(010)", "cells_in_the_ending": 1, "outer_planes_before_relaxing": "CuSiSe₂, Cu₂Se₂ at 2.0 Å", "on_the_relaxed_bare_face": "each element's outermost atom lies at a depth of 0.0 Å for Se, 0.9 Å for Si and 1.0 Å for Cu", "hse06_gap_eV": 1.41, "r2scan_rvv10_gap_without_spin_orbit_coupling_eV": 0.71, "spin_orbit_coupling_included": true, "bare_ionisation_energy_eV": 5.52, "bare_electron_affinity_eV": 4.11}, "film": {"formula": "ZrN", "space_group": "Fm-3m", "lattice_lengths_A": [4.58, 4.58, 4.58], "face": "(100)", "cells_in_the_ending": 1, "outer_planes_before_relaxing": "ZrN, ZrN at 2.3 Å", "on_the_relaxed_bare_face": "each element's outermost atom lies at a depth of 0.0 Å for N and 0.2 Å for Zr", "note": "The lattice lengths are the unstrained crystal's, and the bare levels the strained film's.", "bare_work_function_eV": 2.19}, "fit": "8 cells of ZrN(100) on 2 of Cu₂SiSe₃(010), with [01-1] along [100], in 84.1 Å² and 192 atoms; the film is strained by +4.5% and −4.1% in the plane and +0.2% along its normal", "values": {"electron_barrier_eV": 0.8, "hole_barrier_eV": 0.61, "work_of_separation_J_per_m2": 1.56, "shortest_distance_across_A": 2.72, "interface_dipole_eV": -2.71}, "standard_errors": {}, "definitions": {"electron_barrier_eV": "The substrate's conduction edge less the Fermi level.", "hole_barrier_eV": "The Fermi level less the substrate's valence edge.", "work_of_separation_J_per_m2": "The energy to part the interface into two relaxed slabs, with the film still strained.", "shortest_distance_across_A": "The shortest distance between an atom of the substrate and one of the film.", "interface_dipole_eV": "How far joining raises the film's levels against the substrate's, from where a common vacuum level puts them."}, "search": ["the learned potential PET-MAD, with D3's dispersion, relaxed 32 placings, and has a work of separation of 1.45 J/m² for this one", "Cu₂SiSe₃ ends, before relaxing and in one cell of its face, in CuSiSe₂, Cu₂Se₂ at 2.0 Å", "ZrN ends, before relaxing and in one cell of its face, in ZrN, ZrN at 2.3 Å"], "other_endings": [], "bonding": "shortest distance across 2.72 Å (Zr–Se, the film's atom first); contacts within 1.17 times their covalent radii and 0.7 Å of both atoms' shortest: Zr–Se 5.9 per nm² at 2.72–3.10 Å, Zr–Si 2.4 per nm² at 2.78–2.92 Å, Zr–Cu 1.2 per nm² at 3.47 Å", "structure": {"cell_A": [[6.653, 0.0, 0.0], [-2.437, 12.633, 0.0], [0.0, 0.0, 50.4]], "symbols": "Se Se Si Cu Se Cu Cu Se Cu Si Se Se Se Se Si Cu Se Cu Cu Se Cu Si Se Se Se Se Si Cu Se Cu Cu Se Cu Si Se Se Se Se Si Cu Se Cu Cu Se Cu Si Se Se Se Se Si Cu Se Cu Cu Se Cu Si Se Se Se Se Si Cu Se Cu Cu Se Cu Si Se Se Se Se Si Cu Se Cu Cu Se Cu Si Se Se Se Se Si Cu Se Cu Cu Se Cu Si Se Se Zr N Zr N Zr N Zr N Zr N Zr N Zr N Zr N Zr N Zr N Zr N Zr N Zr N Zr N Zr N Zr N Zr N Zr N Zr N Zr N Zr N Zr N Zr N Zr N Zr N Zr N Zr N Zr N Zr N Zr N Zr N Zr N Zr N Zr N Zr N Zr N Zr N Zr N Zr N Zr N Zr N Zr N Zr N Zr N Zr N Zr N Zr N Zr N", "substrate_atoms": 96, "positions_from_the_learned_potential_A": [[4.48, 5.41, 7.17], [0.07, 2.44, 7.33], [4.84, 3.4, 8.03], [2.67, 6.58, 8.18], [3.4, 2.3, 9.33], [5.36, 6.15, 9.27], [1.1, 3.07, 9.42], [1.07, 5.5, 9.55], [4.36, 3.16, 11.33], [2.21, 6.16, 11.36], [4.39, 5.55, 11.39], [0.01, 2.24, 11.44], [1.05, 5.4, 13.29], [3.35, 2.39, 13.36], [1.18, 3.01, 13.36], [-1.22, 6.31, 13.38], [0.04, 2.36, 15.2], [2.16, 6.3, 15.23], [4.44, 3.14, 15.35], [4.42, 5.52, 15.38], [1.05, 3.16, 17.19], [-1.09, 6.16, 17.22], [1.08, 5.54, 17.22], [3.33, 2.25, 17.29], [4.38, 5.4, 19.13], [0.02, 2.39, 19.2], [4.51, 3.01, 19.2], [2.11, 6.31, 19.23], [3.37, 2.36, 21.04], [-1.16, 6.3, 21.07], [1.11, 3.14, 21.19], [1.09, 5.52, 21.22], [4.38, 3.16, 23.04], [2.23, 6.16, 23.06], [4.4, 5.54, 23.06], [0.0, 2.25, 23.13], [1.1, 5.4, 24.99], [3.35, 2.4, 25.05], [1.17, 2.99, 25.08], [-1.17, 6.32, 25.02], [0.04, 2.38, 26.95], [2.45, 6.26, 26.83], [4.34, 3.16, 27.09], [4.66, 5.5, 27.06], [1.6, 3.39, 28.46], [-0.98, 6.19, 29.01], [1.36, 5.69, 28.89], [3.5, 2.15, 29.08], [-0.07, 11.73, 7.17], [2.18, 8.76, 7.33], [0.3, 9.71, 8.03], [0.56, 0.26, 8.18], [-1.15, 8.61, 9.33], [0.82, 12.47, 9.27], [3.21, 9.39, 9.42], [3.18, 11.82, 9.55], [-0.18, 9.48, 11.33], [-2.33, 12.47, 11.36], [-0.16, 11.87, 11.39], [2.12, 8.56, 11.44], [3.16, 11.72, 13.29], [-1.2, 8.7, 13.36], [3.29, 9.32, 13.36], [0.89, 12.63, 13.38], [2.15, 8.67, 15.2], [-2.38, 12.62, 15.23], [-0.11, 9.46, 15.35], [-0.13, 11.83, 15.38], [3.16, 9.47, 17.19], [1.01, 12.48, 17.22], [3.18, 11.86, 17.22], [-1.22, 8.56, 17.29], [-0.16, 11.72, 19.13], [2.13, 8.7, 19.2], [-0.04, 9.32, 19.2], [-2.44, 12.63, 19.23], [-1.18, 8.67, 21.04], [0.94, 12.62, 21.07], [3.22, 9.46, 21.19], [3.2, 11.83, 21.22], [-0.16, 9.47, 23.04], [-2.31, 12.48, 23.06], [-0.14, 11.86, 23.06], [2.11, 8.56, 23.13], [3.13, 11.73, 24.97], [-1.22, 8.7, 25.0], [3.28, 9.34, 25.03], [3.31, 0.03, 25.05], [2.09, 8.64, 26.8], [4.14, 12.58, 27.03], [-0.15, 9.55, 26.95], [-0.25, 11.89, 26.98], [3.51, 9.54, 28.45], [0.53, 12.43, 29.05], [2.85, 11.77, 28.93], [-1.06, 8.57, 28.93], [3.71, 4.0, 43.03], [5.27, 2.42, 43.23], [1.94, 2.42, 40.84], [3.71, 4.0, 40.87], [3.71, 4.0, 38.56], [2.16, 5.58, 38.56], [1.94, 2.42, 36.27], [3.71, 4.0, 36.27], [3.69, 4.0, 33.99], [1.94, 2.42, 33.88], [1.96, 2.43, 31.62], [3.7, 4.03, 31.71], [0.39, 4.0, 43.03], [1.94, 2.42, 43.23], [5.26, 2.42, 40.84], [0.39, 4.0, 40.87], [0.39, 4.0, 38.56], [5.49, 5.58, 38.56], [5.26, 2.42, 36.27], [0.39, 4.0, 36.27], [0.38, 3.99, 33.97], [5.26, 2.41, 33.9], [5.23, 2.39, 31.68], [0.36, 3.97, 31.71], [3.93, 7.15, 43.03], [5.49, 5.58, 43.23], [2.16, 5.57, 40.84], [3.94, 7.15, 40.87], [3.93, 7.15, 38.56], [2.38, 8.73, 38.56], [2.16, 5.58, 36.27], [3.93, 7.15, 36.27], [3.93, 7.14, 33.99], [2.15, 5.57, 33.91], [2.11, 5.59, 31.62], [3.89, 7.15, 31.72], [0.61, 7.15, 43.03], [2.17, 5.58, 43.23], [5.49, 5.57, 40.84], [0.61, 7.15, 40.87], [0.61, 7.15, 38.56], [-0.94, 8.73, 38.56], [5.49, 5.58, 36.27], [0.61, 7.15, 36.27], [0.6, 7.15, 33.99], [5.48, 5.57, 33.94], [5.41, 5.53, 31.68], [0.62, 7.18, 31.77], [4.16, 10.31, 43.03], [-0.94, 8.74, 43.23], [2.38, 8.73, 40.84], [4.16, 10.31, 40.87], [4.16, 10.31, 38.56], [2.6, 11.89, 38.56], [2.38, 8.73, 36.27], [4.16, 10.31, 36.27], [4.17, 10.32, 33.99], [2.39, 8.74, 33.92], [2.39, 8.74, 31.76], [4.2, 10.32, 31.74], [0.83, 10.31, 43.03], [2.39, 8.74, 43.23], [-0.94, 8.73, 40.84], [0.83, 10.31, 40.87], [0.83, 10.31, 38.56], [-0.72, 11.89, 38.56], [-0.94, 8.73, 36.27], [0.83, 10.31, 36.27], [0.82, 10.32, 33.99], [-0.94, 8.73, 33.94], [-0.93, 8.73, 31.65], [0.84, 10.29, 31.72], [0.16, 0.84, 43.03], [-0.72, 11.9, 43.23], [2.6, 11.89, 40.84], [0.17, 0.84, 40.87], [0.16, 0.84, 38.56], [5.26, 2.42, 38.56], [2.6, 11.89, 36.27], [0.16, 0.84, 36.27], [0.17, 0.84, 33.97], [2.62, 11.89, 33.94], [2.63, 11.88, 31.65], [0.18, 0.85, 31.67], [3.49, 0.84, 43.03], [2.61, 11.9, 43.23], [-0.72, 11.89, 40.84], [3.49, 0.84, 40.87], [3.49, 0.84, 38.56], [1.94, 2.42, 38.56], [-0.72, 11.89, 36.27], [3.49, 0.84, 36.27], [3.49, 0.83, 34.0], [-0.71, 11.9, 33.9], [-0.7, 11.9, 31.64], [3.52, 0.82, 31.82]], "relaxed_positions_A": [[4.48, 5.41, 7.17], [0.07, 2.44, 7.33], [4.84, 3.4, 8.03], [2.67, 6.58, 8.18], [3.4, 2.3, 9.33], [5.36, 6.15, 9.27], [1.1, 3.07, 9.42], [1.07, 5.5, 9.55], [4.36, 3.16, 11.33], [2.21, 6.16, 11.36], [4.39, 5.55, 11.39], [0.01, 2.24, 11.44], [1.05, 5.4, 13.29], [3.35, 2.39, 13.36], [1.18, 3.01, 13.36], [-1.22, 6.31, 13.38], [0.04, 2.36, 15.2], [2.16, 6.3, 15.23], [4.44, 3.14, 15.35], [4.42, 5.52, 15.38], [1.05, 3.16, 17.19], [-1.09, 6.16, 17.22], [1.08, 5.54, 17.22], [3.33, 2.25, 17.29], [4.38, 5.4, 19.13], [0.02, 2.39, 19.2], [4.51, 3.01, 19.2], [2.11, 6.31, 19.23], [3.37, 2.36, 21.04], [-1.16, 6.3, 21.07], [1.11, 3.14, 21.19], [1.09, 5.52, 21.22], [4.38, 3.16, 23.04], [2.23, 6.16, 23.06], [4.4, 5.54, 23.06], [0.0, 2.25, 23.13], [1.1, 5.41, 25.0], [3.35, 2.4, 25.06], [1.17, 2.99, 25.07], [-1.15, 6.32, 25.02], [0.03, 2.39, 26.95], [2.42, 6.28, 26.85], [4.33, 3.16, 27.11], [4.65, 5.5, 27.06], [1.65, 3.45, 28.37], [-1.02, 6.18, 29.01], [1.35, 5.72, 28.91], [3.48, 2.17, 29.12], [-0.07, 11.73, 7.17], [2.18, 8.76, 7.33], [0.3, 9.71, 8.03], [0.56, 0.26, 8.18], [-1.15, 8.61, 9.33], [0.82, 12.47, 9.27], [3.21, 9.39, 9.42], [3.18, 11.82, 9.55], [-0.18, 9.48, 11.33], [-2.33, 12.47, 11.36], [-0.16, 11.87, 11.39], [2.12, 8.56, 11.44], [3.16, 11.72, 13.29], [-1.2, 8.7, 13.36], [3.29, 9.32, 13.36], [0.89, 12.63, 13.38], [2.15, 8.67, 15.2], [-2.38, 12.62, 15.23], [-0.11, 9.46, 15.35], [-0.13, 11.83, 15.38], [3.16, 9.47, 17.19], [1.01, 12.48, 17.22], [3.18, 11.86, 17.22], [-1.22, 8.56, 17.29], [-0.16, 11.72, 19.13], [2.13, 8.7, 19.2], [-0.04, 9.32, 19.2], [-2.44, 12.63, 19.23], [-1.18, 8.67, 21.04], [0.94, 12.62, 21.07], [3.22, 9.46, 21.19], [3.2, 11.83, 21.22], [-0.16, 9.47, 23.04], [-2.31, 12.48, 23.06], [-0.14, 11.86, 23.06], [2.11, 8.56, 23.13], [3.14, 11.74, 24.98], [-1.21, 8.7, 25.01], [3.29, 9.34, 25.02], [3.32, 0.02, 25.06], [2.11, 8.65, 26.82], [4.16, 12.61, 27.04], [-0.13, 9.53, 26.96], [-0.23, 11.88, 26.99], [3.56, 9.6, 28.42], [0.56, 12.44, 29.06], [2.89, 11.81, 28.95], [-1.04, 8.58, 28.95], [3.7, 3.98, 43.04], [5.26, 2.41, 43.24], [1.93, 2.4, 40.86], [3.71, 3.98, 40.89], [3.7, 3.98, 38.58], [2.15, 5.56, 38.58], [1.93, 2.4, 36.28], [3.7, 3.98, 36.28], [3.69, 3.99, 34.01], [1.93, 2.4, 33.89], [1.95, 2.41, 31.66], [3.69, 4.01, 31.76], [0.38, 3.98, 43.04], [1.94, 2.41, 43.24], [5.26, 2.4, 40.86], [0.38, 3.98, 40.89], [0.38, 3.98, 38.58], [5.48, 5.56, 38.58], [5.26, 2.4, 36.28], [0.38, 3.98, 36.28], [0.37, 3.97, 34.0], [5.25, 2.4, 33.89], [5.22, 2.38, 31.68], [0.35, 3.95, 31.73], [3.93, 7.14, 43.04], [5.49, 5.56, 43.24], [2.15, 5.56, 40.86], [3.93, 7.14, 40.89], [3.93, 7.14, 38.58], [2.37, 8.72, 38.58], [2.15, 5.56, 36.28], [3.93, 7.14, 36.28], [3.92, 7.13, 34.02], [2.14, 5.56, 33.91], [2.12, 5.58, 31.62], [3.89, 7.14, 31.76], [0.6, 7.14, 43.04], [2.16, 5.56, 43.24], [5.48, 5.56, 40.86], [0.6, 7.14, 40.89], [0.6, 7.14, 38.58], [-0.95, 8.72, 38.58], [5.48, 5.56, 36.28], [0.6, 7.14, 36.28], [0.58, 7.12, 34.02], [5.47, 5.55, 33.95], [5.41, 5.52, 31.71], [0.61, 7.17, 31.81], [4.15, 10.3, 43.04], [-0.95, 8.72, 43.24], [2.37, 8.72, 40.86], [4.15, 10.3, 40.89], [4.15, 10.3, 38.58], [2.6, 11.88, 38.58], [2.37, 8.72, 36.28], [4.15, 10.3, 36.28], [4.18, 10.31, 34.02], [2.37, 8.72, 33.92], [2.38, 8.72, 31.76], [4.18, 10.3, 31.79], [0.82, 10.3, 43.04], [2.38, 8.72, 43.24], [-0.95, 8.72, 40.86], [0.83, 10.3, 40.89], [0.82, 10.3, 38.58], [-0.73, 11.88, 38.58], [-0.95, 8.72, 36.28], [0.82, 10.3, 36.28], [0.81, 10.3, 34.02], [-0.95, 8.72, 33.94], [-0.94, 8.72, 31.67], [0.83, 10.28, 31.75], [0.16, 0.82, 43.04], [-0.72, 11.88, 43.24], [2.6, 11.88, 40.86], [0.16, 0.82, 40.89], [0.16, 0.82, 38.58], [5.26, 2.4, 38.58], [2.6, 11.88, 36.28], [0.16, 0.82, 36.28], [0.17, 0.83, 34.0], [2.61, 11.88, 33.93], [2.62, 11.86, 31.67], [0.18, 0.84, 31.72], [3.48, 0.82, 43.04], [2.6, 11.88, 43.24], [-0.73, 11.88, 40.86], [3.49, 0.82, 40.89], [3.48, 0.82, 38.58], [1.93, 2.4, 38.58], [-0.73, 11.88, 36.28], [3.48, 0.82, 36.28], [3.48, 0.81, 34.02], [-0.72, 11.89, 33.91], [-0.69, 11.88, 31.64], [3.51, 0.8, 31.85]], "largest_force_eV_per_A": 0.023}, "run_times": ["structure search with the learned potential PET-MAD and D3 (192 atoms): 409 s on 16 vCPUs (AMD EPYC).", "r²SCAN+rVV10 potentials and edges of a bulk crystal in our DFT code (12 atoms): 14 s on 16 vCPUs (AMD EPYC).", "HSE06 band edges of a bulk crystal in our DFT code (12 atoms): 31 s on 16 vCPUs (AMD EPYC).", "r²SCAN+rVV10 relaxation of a slab in our DFT code, 3 runs (96 to 192 atoms): 72 to 1,247 s each on 16 vCPUs (Intel Xeon).", "r²SCAN+rVV10 single point of a slab in our DFT code (192 atoms): 610 s on 60 vCPUs (AMD EPYC).", "r²SCAN+rVV10 single point of a slab in our DFT code, 2 runs (96 atoms): 41 to 247 s each on 16 vCPUs (Intel Xeon)."]}